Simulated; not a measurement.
{"property": "how strain changes a point defect's energies", "host": "bixbyite In2O3", "formula": "In2O3", "defect": "Mo on a site of In paired with an interstitial O", "symbol": "Mo_In–O_i", "method": "Plane-wave PAW DFT, in a supercell of 160 sites with one k-point away from Γ, Gaussian smearing of 0.01 eV and no symmetry, at 0 K and without vibrations, dispersion or spin–orbit coupling. Each charge starts from its own lowest site, structure and spin, which a search of many sites, rebonded shapes and random moves had found in r²SCAN and HSE06, without strain and with an older build. HSE06 relaxed the atoms to 0.005 eV/Å without strain, and to 0.01 at each strain of the series. DD-r²SCAN and r²SCAN each moved the atoms again, without strain. Each method has its own lattice and elastic constants, and its cutoff's middle is 510 eV in HSE06, 570 eV in DD-r²SCAN and 570 eV in r²SCAN. DD-r²SCAN is a dielectric-dependent global hybrid on r²SCAN, whose 23.2% of exact exchange is the inverse of r²SCAN's optical permittivity. Each relaxed cell was searched for lower electronic states, with an open shell's net spin held. A strained one starts from the unstrained structure and magnetic order, so another form may come lower under strain. Dipoles come from the stress less the perfect supercell's, averaged over the defect's own symmetry. Charged formation energies have Kumagai and Oba's correction, with r²SCAN's static permittivity and its slope in the strain. Their dipoles take the band edge's own slope, in place of the program's estimated offset.", "known_error": "Against measurements, and as a share of their mean size, HSE06 missed the volumes of 12 dopants in Si, Ge, GaAs and diamond by 20% on average, the pressure shifts of 16 levels in Si, Ge, GaAs and InP by 19%, and the traceless dipoles of 6 defects in Si and diamond by 26%, with every clear sign right. Most of those levels' shifts are largely the band's own. No other host was checked, and so no oxide or nitride.", "definitions": "Strain and stress are positive in tension. The conventional cell's a lies along x and its b in the plane of x and y, and tensors are listed as xx, yy, zz, yz, xz and xy. The elastic dipole is minus the formation energy's slope in the strain, with the atoms' chemical potentials fixed. The relaxation volume is that energy's slope in the pressure, where 1 Å³ is 6.24 meV/GPa. It's the crystal's change of volume at a fixed number of sites. An atom's listed neighbours are only its nearest, and may leave out bonds that are over about a tenth longer. A charged defect's values depend on where its electrons go, and have the Fermi level tied to the valence band's top unless they name the conduction band. Where a strain splits either edge, dipoles and slopes take its mean, while the series takes the highest valence state and the lowest conduction one. Under biaxial strain the crystal is a film on the named plane with a free face, and under uniaxial stress a bar along the named direction with free sides, both by linear elasticity. Slopes are for the printed orientation under each equivalent plane or direction. The series takes at each sign the one that lowers the energy most, as if the defect could turn. Each charge is oriented and turned by itself, so the difference of two charges' printed slopes needn't be a level's. The values hold only for the printed form and its copies under the host's symmetry. Any form on an unlike site or along an unlike bond wasn't strained, though it can lie close in energy and have slopes of the other sign.", "notes": ["All the methods share a supercell and k-point that needn't have the host's symmetry. Where an unpaired electron has nearly equal orbitals to choose from, that can pick one or turn the dipole.", "In HSE06 the correction for the charge's images gives +3 Å³ of the relaxation volume of the charge +3, which is less sure for that."], "host_crystal": {"space_group": "Ia-3", "a_b_c_Å": {"HSE06": [10.139, 10.139, 10.139], "DD-r²SCAN": [10.079, 10.079, 10.079], "r²SCAN": [10.157, 10.157, 10.157]}, "volume_per_atom_Å3": {"HSE06": 13.03, "DD-r²SCAN": 12.8, "r²SCAN": 13.1}, "bulk_modulus_GPa": {"HSE06": 171, "DD-r²SCAN": 186, "r²SCAN": 169}, "elastic_constants_in_HSE06_GPa": {"C11": 260, "C12": 127, "C44": 67}, "band_gap_eV": {"HSE06": 2.64, "DD-r²SCAN": 3.67, "r²SCAN": 1.67}, "gap_under_pressure_meV_per_GPa": {"HSE06": 37.1, "DD-r²SCAN": 35.6, "r²SCAN": 33.7}, "dipole_to_add_per_unit_charge_for_the_conduction_band_in_HSE06_eV": [6.3, 6.3, 6.3, 0.0, 0.0, 0.0]}, "states": [{"charge": 3, "net_spin_μB": 0, "structure_in_HSE06": {"point_group_within_0.1_Å": "1", "in_words": "One Mo has 7 O at 1.80 to 2.10 Å, and lies 0.18 Å from a site of In, which in the perfect crystal has 6 neighbours at a mean 2.19 Å. One O has 1 O at 1.41 Å, 1 Mo at 2.04 Å and 1 In at 2.27 Å, and lies 0.56 Å from a site of O, which in the perfect crystal has 4 neighbours at a mean 2.18 Å. One O lies between the sites, with 1 O at 1.41 Å, 1 Mo at 2.00 Å and 1 In at 2.24 Å. The host's other largest moves are O by 0.34 Å.", "nearest_atoms_Å": ["O 0.07 -0.44 0.85", "Mo 0.68 0.91 -0.55", "O -0.75 -0.47 -0.30", "O 1.51 -0.51 -1.28", "O -0.51 1.52 -1.91", "O 1.81 1.51 0.90", "O 1.93 2.02 -1.56", "O -0.71 1.95 0.63", "In -2.13 -2.23 -0.19", "In 0.61 -2.17 2.21"]}, "Bader_charges_and_volumes_in_HSE06": "Mo +2.90 e and 8.4 Å³; O -0.64 e and 10.1 Å³; O -0.59 e and 10.4 Å³; the perfect host's In +1.97 e and 12.1 Å³; the perfect host's O -1.32 e and 13.6 Å³", "elastic_dipole_eV": {"HSE06": [7.0, 9.2, 6.0, -1.6, 0.9, 2.1], "DD-r²SCAN": [7.0, 9.2, 6.1, -1.9, 0.9, 2.3], "r²SCAN": [7.0, 9.4, 6.3, -1.9, 0.7, 2.1]}, "relaxation_volume_Å3": {"HSE06": 6.9, "DD-r²SCAN": 6.4, "r²SCAN": 7.2}, "relaxation_volume_with_the_Fermi_level_at_the_conduction_band_Å3": {"HSE06": 24.7, "DD-r²SCAN": 23.5, "r²SCAN": 23.4}, "slopes_of_the_formation_energy": {"meV_per_%_of_biaxial_strain": {"(0 0 1)": {"HSE06": -103, "DD-r²SCAN": -101, "r²SCAN": -101}, "(0 1 0)": {"HSE06": -40, "DD-r²SCAN": -37, "r²SCAN": -39}, "(1 0 0)": {"HSE06": -84, "DD-r²SCAN": -82, "r²SCAN": -87}}, "meV_per_%_of_strain_under_uniaxial_stress": {"[1 1 0]": {"HSE06": -63, "DD-r²SCAN": -65, "r²SCAN": -62}, "[1 -1 0], [0 1 1]": {"HSE06": -7, "DD-r²SCAN": -4, "r²SCAN": -6}, "[1 0 -1]": {"HSE06": -1, "DD-r²SCAN": -1, "r²SCAN": -5}, "[1 0 1]": {"HSE06": -26, "DD-r²SCAN": -25, "r²SCAN": -22}, "[0 1 -1]": {"HSE06": -49, "DD-r²SCAN": -53, "r²SCAN": -54}}}}, {"charge": 1, "net_spin_μB": 0, "structure_in_HSE06": {"point_group_within_0.1_Å": "1", "in_words": "One Mo has 3 O at 1.76 to 1.90 Å and 3 O at 2.08 to 2.12 Å, and lies 0.32 Å from a site of In, which in the perfect crystal has 6 neighbours at a mean 2.19 Å. One O has 1 Mo at 1.83 Å and 2 In at 2.16 to 2.27 Å, and lies 0.77 Å from a site of O, which in the perfect crystal has 4 neighbours at a mean 2.18 Å. One O lies between the sites, with 1 Mo at 1.76 Å and 1 In at 2.24 Å.", "nearest_atoms_Å": ["O 0.34 -0.30 1.21", "Mo 0.50 0.66 -0.34", "O -0.84 -0.36 -0.86", "O 1.68 -0.59 -1.16", "O -0.53 1.74 -1.79", "O -0.60 1.99 0.82", "O 1.92 1.92 -1.28", "In 0.78 -2.05 2.40", "In -1.93 -2.10 0.01", "In -1.45 0.51 2.36"]}, "Bader_charges_and_volumes_in_HSE06": "Mo +2.91 e and 8.7 Å³; O -1.13 e and 12.0 Å³; O -1.02 e and 11.0 Å³", "elastic_dipole_eV": {"HSE06": [2.9, 3.2, 0.9, -0.5, 3.8, 1.1], "DD-r²SCAN": [2.6, 2.8, 0.7, -0.9, 3.6, 1.1], "r²SCAN": [2.8, 2.9, 0.8, -0.8, 3.1, 1.1]}, "relaxation_volume_Å3": {"HSE06": 2.2, "DD-r²SCAN": 1.7, "r²SCAN": 2.1}, "relaxation_volume_with_the_Fermi_level_at_the_conduction_band_Å3": {"HSE06": 8.1, "DD-r²SCAN": 7.4, "r²SCAN": 7.5}, "slopes_of_the_formation_energy": {"meV_per_%_of_biaxial_strain": {"(0 0 1)": {"HSE06": -52, "DD-r²SCAN": -47, "r²SCAN": -49}, "(0 1 0)": {"HSE06": -6, "DD-r²SCAN": -4, "r²SCAN": -7}, "(1 0 0)": {"HSE06": -13, "DD-r²SCAN": -9, "r²SCAN": -10}}, "meV_per_%_of_strain_under_uniaxial_stress": {"[1 1 0]": {"HSE06": -32, "DD-r²SCAN": -30, "r²SCAN": -31}, "[1 -1 0]": {"HSE06": -3, "DD-r²SCAN": -2, "r²SCAN": -2}, "[1 0 -1]": {"HSE06": 48, "DD-r²SCAN": 45, "r²SCAN": 39}, "[1 0 1]": {"HSE06": -52, "DD-r²SCAN": -48, "r²SCAN": -43}, "[0 1 -1]": {"HSE06": -10, "DD-r²SCAN": -15, "r²SCAN": -14}, "[0 1 1]": {"HSE06": 2, "DD-r²SCAN": 9, "r²SCAN": 7}}}}, {"charge": 0, "net_spin_μB": 1, "structure_in_HSE06": {"point_group_within_0.04_Å": "1", "in_words": "One Mo has 1 O at 1.79 Å, 5 O at 1.95 to 2.15 Å and 1 O at 2.36 Å, and lies 0.27 Å from a site of In, which in the perfect crystal has 6 neighbours at a mean 2.19 Å. One O has 1 Mo at 1.95 Å and 2 In at 2.08 to 2.17 Å, and lies 0.64 Å from a site of O, which in the perfect crystal has 4 neighbours at a mean 2.18 Å. One O lies between the sites, with 1 Mo at 1.79 Å and 1 In at 2.21 Å. The largest moments, in μB, are 0.82 on Mo.", "nearest_atoms_Å": ["O 0.26 -0.41 1.22", "Mo 0.55 0.72 -0.33", "O -0.81 -0.31 -0.89", "O 1.77 -0.64 -1.24", "In 0.83 -2.05 2.37", "O -0.58 2.01 0.83", "O 2.00 1.93 -1.33", "O -0.52 1.78 -1.86", "In -1.37 0.47 2.35", "In -1.81 -2.05 0.03", "O 2.08 1.57 1.25"]}, "Bader_charges_and_volumes_in_HSE06": "Mo +2.64 e and 9.6 Å³; O -1.23 e and 12.2 Å³; O -1.08 e and 11.0 Å³", "elastic_dipole_eV": {"HSE06": [1.6, 2.2, 1.5, -1.7, 3.1, 0.5], "DD-r²SCAN": [1.8, 2.4, 1.7, -2.1, 2.9, 0.5], "r²SCAN": [1.8, 2.3, 1.5, -1.8, 2.6, 0.5]}, "relaxation_volume_Å3": {"HSE06": 1.7, "DD-r²SCAN": 1.7, "r²SCAN": 1.8}, "slopes_of_the_formation_energy": {"meV_per_%_of_biaxial_strain": {"(0 0 1)": {"HSE06": -24, "DD-r²SCAN": -25, "r²SCAN": -26}, "(0 1 0)": {"HSE06": -9, "DD-r²SCAN": -11, "r²SCAN": -11}, "(1 0 0)": {"HSE06": -22, "DD-r²SCAN": -22, "r²SCAN": -20}}, "meV_per_%_of_strain_under_uniaxial_stress": {"[1 1 0]": {"HSE06": -14, "DD-r²SCAN": -16, "r²SCAN": -15}, "[1 -1 0]": {"HSE06": -2, "DD-r²SCAN": -2, "r²SCAN": -3}, "[1 0 -1]": {"HSE06": 38, "DD-r²SCAN": 35, "r²SCAN": 31}, "[1 0 1]": {"HSE06": -44, "DD-r²SCAN": -42, "r²SCAN": -38}, "[0 1 -1]": {"HSE06": -30, "DD-r²SCAN": -35, "r²SCAN": -30}, "[0 1 1]": {"HSE06": 15, "DD-r²SCAN": 20, "r²SCAN": 17}}}}], "levels": [{"transition": "(+3/+1)", "above_the_valence_band_eV": {"HSE06": 1.16, "DD-r²SCAN": 1.51, "r²SCAN": 0.32}, "growth_of_its_distance_from_the_valence_band_meV_per_GPa": {"HSE06": -15, "DD-r²SCAN": -15, "r²SCAN": -16}, "growth_of_its_distance_from_the_conduction_band_meV_per_GPa": {"HSE06": 52, "DD-r²SCAN": 50, "r²SCAN": 50}}, {"transition": "(+1/0)", "notes": ["In r²SCAN it lies outside the gap."], "above_the_valence_band_eV": {"HSE06": 2.32, "DD-r²SCAN": 2.65, "r²SCAN": 1.81}, "growth_of_its_distance_from_the_valence_band_meV_per_GPa": {"HSE06": -3, "DD-r²SCAN": 0, "r²SCAN": -2}, "growth_of_its_distance_from_the_conduction_band_meV_per_GPa": {"HSE06": 40, "DD-r²SCAN": 36, "r²SCAN": 36}}], "agreement_of_the_methods": "Each of the defect's volumes and slopes has 3 methods. Of the 29 that aren't close to zero, they agree on every sign, and their range is a median 10% of the largest size. They agree on the order of the charges' volumes.", "series_in_HSE06": {"hydrostatic_pressure": {"volume_change_%": [-1.5, 0.0, 1.5], "pressure_GPa": [2.66, 0.0, -2.47], "band_gap_eV": [2.734, 2.637, 2.543], "charge_+3": {"change_in_formation_energy_meV": [110, 0, -112], "the_same_at_the_conduction_band_meV": [399, 0, -396], "mean_distance_from_Mo_to_its_5_nearest_O_Å": [1.917, 1.92, 1.924], "mean_distance_from_O_to_its_1_nearest_O_Å": [1.413, 1.413, 1.414]}, "charge_+1": {"change_in_formation_energy_meV": [29, 0, -38], "the_same_at_the_conduction_band_meV": [126, 0, -133], "mean_distance_from_Mo_to_its_3_nearest_O_Å": [1.834, 1.83, 1.826], "mean_distance_from_O_to_its_1_nearest_Mo_Å": [1.803, 1.794, 1.783]}, "charge_0": {"change_in_formation_energy_meV": [26, 0, -28], "mean_distance_from_Mo_to_its_2_nearest_O_Å": [1.873, 1.871, 1.869], "mean_distance_from_O_to_its_1_nearest_Mo_Å": [1.873, 1.871, 1.869]}, "(+3/+1)_above_the_valence_band_eV": [1.12, 1.161, 1.198], "(+1/0)_above_the_valence_band_eV": [2.316, 2.32, 2.33]}, "biaxial_strain_on_(0 0 1)_unless_another_is_named": {"strain_%": [-2.0, -1.0, 0.0, 1.0, 2.0], "stress_GPa": [-5.54, -2.7, 0.0, 2.56, 4.99], "volume_change_per_unit_strain": 1.02, "band_gap_eV": [2.72, 2.685, 2.637, 2.558, 2.467], "rise_of_the_valence_top_beyond_its_mean_slope_meV": [38, 15, 0, 13, 33], "charge_+3": {"plane": ["(0 1 0)", "(0 1 0)", null, "(0 0 1)", "(0 0 1)"], "change_in_formation_energy_meV": [174, 81, 0, -71, -130], "the_same_at_the_conduction_band_meV": [422, 224, 0, -309, -641], "mean_distance_from_Mo_to_its_5_nearest_O_Å": [1.918, 1.919, 1.92, 1.924, 1.927], "mean_distance_from_O_to_its_1_nearest_O_Å": [1.415, 1.414, 1.413, 1.415, 1.416]}, "charge_+1": {"plane": ["(0 1 0)", "(0 1 0)", null, "(0 0 1)", "(0 0 1)"], "change_in_formation_energy_meV": [58, 23, 0, -40, -78], "the_same_at_the_conduction_band_meV": [141, 71, 0, -119, -248], "mean_distance_from_Mo_to_its_3_nearest_O_Å": [1.835, 1.833, 1.83, 1.824, 1.818], "mean_distance_from_O_to_its_1_nearest_Mo_Å": [1.801, 1.798, 1.794, 1.787, 1.78]}, "charge_0": {"plane": ["(0 1 0)", "(0 1 0)", null, "(0 0 1)", "(0 0 1)"], "change_in_formation_energy_meV": [38, 14, 0, -22, -41], "mean_distance_from_Mo_to_its_2_nearest_O_Å": [1.868, 1.87, 1.871, 1.866, 1.862], "mean_distance_from_O_to_its_1_nearest_Mo_Å": [1.868, 1.87, 1.871, 1.867, 1.862]}, "(+3/+1)_above_the_valence_band_eV": [1.103, 1.132, 1.161, 1.176, 1.187], "(+1/0)_above_the_valence_band_eV": [2.299, 2.311, 2.32, 2.338, 2.356]}, "uniaxial_stress_along_[1 1 0]_unless_another_is_named": {"strain_%": [-1.0, 0.0, 1.0], "stress_GPa": [-1.81, 0.0, 1.74], "volume_change_per_unit_strain": 0.35, "band_gap_eV": [2.654, 2.637, 2.612], "rise_of_the_valence_top_beyond_its_mean_slope_meV": [5, 0, 3], "charge_+3": {"direction": ["[1 0 -1]", null, "[1 1 0]"], "change_in_formation_energy_meV": [14, 0, -54], "the_same_at_the_conduction_band_meV": [64, 0, -131], "mean_distance_from_Mo_to_its_5_nearest_O_Å": [1.922, 1.92, 1.923], "mean_distance_from_O_to_its_1_nearest_O_Å": [1.413, 1.413, 1.414]}, "charge_+1": {"direction": ["[1 0 -1]", null, "[1 0 1]"], "change_in_formation_energy_meV": [-45, 0, -54], "the_same_at_the_conduction_band_meV": [-28, 0, -79], "mean_distance_from_Mo_to_its_3_nearest_O_Å": [1.832, 1.83, 1.83], "mean_distance_from_O_to_its_1_nearest_Mo_Å": [1.79, 1.794, 1.788]}, "charge_0": {"direction": ["[1 0 -1]", null, "[1 0 1]"], "change_in_formation_energy_meV": [-38, 0, -45], "mean_distance_from_Mo_to_its_2_nearest_O_Å": [1.866, 1.871, 1.867], "mean_distance_from_O_to_its_1_nearest_Mo_Å": [1.866, 1.871, 1.867]}, "(+3/+1)_above_the_valence_band_eV": [1.131, 1.161, 1.161], "(+1/0)_above_the_valence_band_eV": [2.327, 2.32, 2.329]}}, "run_times": ["HSE06 relaxation and search for lower states of the perfect supercell, in the DFT code (160 atoms): 33 s on one H200.", "HSE06 relaxation and search for lower states, in the DFT code, 3 runs (161 atoms): 35 to 46 s each on one H100.", "HSE06 relaxations and searches for lower states under strain of the perfect supercell, in the DFT code (160 atoms): 53 s on one H100.", "HSE06 relaxations and searches for lower states under strain of the perfect supercell, in the DFT code, 5 runs (160 atoms): 62 to 116 s each on one H200.", "HSE06 relaxations and searches for lower states under strain, in the DFT code, 3 runs (161 atoms): 234 to 320 s each on one H100.", "DD-r²SCAN relaxation and search for lower states of the perfect supercell, in the DFT code (160 atoms): 50 s on one H100.", "DD-r²SCAN relaxation and search for lower states, in the DFT code, 3 runs (161 atoms): 51 to 65 s each on one H100.", "r²SCAN relaxation and search for lower states of the perfect supercell, in the DFT code (160 atoms): 91 s on 16 vCPUs (AMD EPYC).", "r²SCAN relaxation and search for lower states, in the DFT code, 3 runs (161 atoms): 213 to 320 s each on 16 vCPUs (AMD EPYC 9755, Intel Xeon 6975P-C)."]}